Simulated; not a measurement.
{"title": "Al (adatom) + Ga (top layer) → Al (top layer) + Ga (adatom), on GaN(11-20)", "sort": "incorporation of an adatom", "process": "epitaxy on GaN from the vapour, or its doping, pretreatment or contamination", "equation": "Al (adatom) + Ga (top layer) → Al (top layer) + Ga (adatom)", "surface": "GaN(11-20): the unreconstructed a-plane. It is clean.", "series": [{"series": "incorporation of an adatom, as the face changes (dopant: Al; its sublattice: cation sites; crystal: GaN; cover: none)", "what_changes": "the face", "here": "(11-20)"}, {"series": "incorporation of an adatom, as the dopant changes (its sublattice: cation sites; crystal: GaN; face: (11-20); cover: none)", "what_changes": "the dopant", "here": "Al"}, {"series": "incorporation of an adatom, as the crystal changes (dopant: Al; its sublattice: cation sites; face: (11-20); cover: none)", "what_changes": "the crystal", "here": "GaN"}], "method": {"slab": "The slab has 5 atomic layers, and was built at the bulk's r²SCAN+rVV10 lattice constants. Its lowest layer is held, as is the underside's ending of H. The top's reconstruction and cover were chosen, and weren't tested against others. For this record DFT relaxed all but the 32 held atoms of the slab's 97 (AlGa₄₀N₄₀H₁₆), in a periodic cell of 11.01 by 10.35 Å at 90° (1.14 nm²) that is 22.5 Å high.", "dft": "Plane-wave PAW DFT in our DFT code, with a cutoff of 510 eV (around which the plane waves fade out), a 2×2 mesh of k-points shifted from Γ by 0.5 and 0.5 of a step, Gaussian smearing of 0.02 eV and a dipole correction. Structures were converged on r²SCAN+rVV10's own forces, to 0.03 eV/Å unless a doubt says otherwise, by our optimiser, in which a learned potential only chooses the next point. Each energy is then a single point with a search for lower electronic states, magnetic ones included. The values in HSE06-D3(BJ), rev-vdW-DF2 and RPBE are such single points on r²SCAN+rVV10's structures, and not those methods' own minima or saddles. RPBE has no dispersion term, so can put a state that dispersion binds, as it does a large adsorbed molecule, far too high.", "search": "Where a state's sites or forms were searched, that was done with the potential PET-MAD (PET-MAD-S 1.6, learned from r²SCAN without spin), with D3(BJ) added. DFT relaxed the lowest few, and its lowest is given, passing over any that were seen to have split or swapped atoms. A lower form may exist."}, "known_errors": ["This sort of energy hasn't been checked against measurements.", "On our structures, mostly of non-metals, VASP's single points repeated 133 of r²SCAN+rVV10's barriers to 0.008 eV on average (1% of their mean size), and 159 reaction energies to 0.012 eV (1%). A finer k-mesh moved such values by under 0.01 eV on average (under 1%), and by 0.17 eV at most.", "Energies are electronic ones, extrapolated to no smearing, with no zero-point, thermal or entropy terms and no spin–orbit coupling. They hold for this slab and coverage, and the slab's size wasn't varied for this case."], "doubts": ["Some of these results are doubtful; see the notes after them."], "values": [{"quantity": "incorporation energy", "definition": "The change in energy as an adatom of Al and one Ga atom of the top layer swap roles, which is negative where that is favoured. Each adatom is in the lowest place that was found near the site, other than those in which it enters the lattice, which can be lower. No path between the two was calculated.", "eV": {"r²SCAN+rVV10": -1.74, "HSE06-D3(BJ)": -1.69, "rev-vdW-DF2": -1.73, "RPBE": -1.7}, "agreement": "The slab's 3 methods with dispersion agree on the sign, and span 0.05 eV, or 3% of r²SCAN+rVV10's value. RPBE, without dispersion, has the same sign as r²SCAN+rVV10."}], "states": {"about": "All of these are r²SCAN+rVV10's, unless a key names another method. An atom's number is its place in the cell, and a bonded neighbour is any atom within about 1.3 times the sum of the covalent radii, which at a saddle can be a mere contact. Atoms' moments are Hirshfeld's. A slab's gap and edges are those of the whole thin slab at its k-points, surface states and underside included, so they aren't the material's own. Those points omit Γ, so they can overstate even the slab's gap, and serve only to compare states. The dipole is the whole cell's, and is positive where its positive end is on top.", "each": [{"state": "Al as an adatom", "formula": "AlGa₄₀N₄₀H₁₆", "forms_relaxed_by_dft": 1, "bonded_neighbours_Å": {"Al97": "N12 1.91, Ga2 2.72, Ga14 2.80, Ga30 2.87", "Ga10": "N7 1.84, N24 1.89, N12 1.89"}, "bader_charges_e": {"Al97": 0.9, "Ga10": 1.58}, "moments_muB": {"cell": 1.0, "Al97": 0.22, "Ga2": 0.2, "Ga14": 0.19}, "gap_eV": {"r²SCAN+rVV10": 0.97, "HSE06-D3(BJ)": 1.42}, "band_edges_from_the_vacuum_eV": {"r²SCAN+rVV10": {"highest_filled": -4.84, "lowest_empty": -3.88}, "HSE06-D3(BJ)": {"highest_filled": -4.98, "lowest_empty": -3.57}}, "dipole_e_Å": 0.15, "positions_Å": "Ga2 6.39 10.41 13.71; N7 4.60 4.54 13.65; Ga10 6.27 5.28 13.43; N12 6.47 7.15 13.68; Ga14 10.13 7.87 13.64; N24 7.34 4.55 12.06; Ga30 7.38 7.80 11.96; Al97 7.60 8.22 14.79"}, {"state": "Al in the top layer, and the Ga atom that it displaced as an adatom nearby", "formula": "AlGa₄₀N₄₀H₁₆", "forms_relaxed_by_dft": 5, "bonded_neighbours_Å": {"Ga97": "N15 2.09, Ga5 2.76, Ga1 2.83, Ga17 2.95", "Al10": "N7 1.79, N12 1.80, N24 1.85"}, "bader_charges_e": {"Ga97": 0.42, "Al10": 2.44}, "moments_muB": {"cell": 1.0, "Ga97": 0.3, "Ga5": 0.19, "Ga1": 0.16}, "gap_eV": {"r²SCAN+rVV10": 1.01, "HSE06-D3(BJ)": 1.41}, "band_edges_from_the_vacuum_eV": {"r²SCAN+rVV10": {"highest_filled": -4.76, "lowest_empty": -3.75}, "HSE06-D3(BJ)": {"highest_filled": -4.85, "lowest_empty": -3.44}}, "dipole_e_Å": 0.18, "positions_Å": "Ga1 0.84 10.46 13.60; Ga5 4.65 13.02 13.66; N7 4.62 14.88 13.62; Al10 6.22 15.64 13.42; N12 6.40 17.42 13.61; N15 4.55 9.73 13.66; Ga17 3.64 10.37 11.99; N24 7.32 14.92 12.10; Ga97 3.34 10.92 14.87"}]}, "notes_on_the_results": {"doubts": ["As DFT relaxed the state “Al as an adatom”, Ga2–Al97 formed.", "As DFT relaxed the state “Al in the top layer, and the Ga atom that it displaced as an adatom nearby”, Ga5–Ga97 formed."]}, "run_times": ["relaxations with the learned potential PET-MAD and D3(BJ), 2 runs (97 atoms): 93 to 174 s each on 8 vCPUs (AMD EPYC).", "r²SCAN+rVV10 relaxation in our DFT code, with the learned potential PET-MAD choosing the steps, 6 runs (97 atoms): 493 to 677 s each on 16 vCPUs (AMD EPYC).", "r²SCAN+rVV10 single point in our DFT code, with a search for lower electronic states, 6 runs (97 atoms): 118 to 281 s each on 16 vCPUs (AMD EPYC, Intel Xeon).", "rev-vdW-DF2 single point in our DFT code, with a search for lower electronic states, 2 runs (97 atoms): 171 to 219 s each on 16 vCPUs (AMD EPYC, Intel Xeon).", "RPBE single point in our DFT code, with a search for lower electronic states, 2 runs (97 atoms): 141 to 155 s each on 16 vCPUs (AMD EPYC).", "HSE06-D3(BJ) single point in our DFT code, with a search for lower electronic states, 2 runs (97 atoms): 18 to 21 s each on one H200."]}